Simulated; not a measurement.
{"material": "F-43m ZnTe(110) on F-43m AlSb(110)", "family": "junctions of semiconductors and insulators", "design": {"substrate": "AlSb", "film": "ZnTe", "fit": 1}, "method": "One abrupt interface between two stoichiometric slabs in vacuum, at 0 K, with the film strained to the substrate. Indices are on the axes of each space group's standard setting. Each crystal was relaxed beforehand in r²SCAN+rVV10 in VASP. The learned potential PET-MAD ranked its faces and endings, and with D3 chose the arrangement, and but for magnetic metals and some other magnets set the film's thinning and inner displacements and each slab's far face, which DFT holds as they are. r²SCAN+rVV10 in our DFT code (PAW, 480 eV, dipole correction) relaxed up to 6 Å on each side of the interface, and the same atoms of each slab alone, for up to three pairs of endings. The values are those of the pair with the highest work of separation less the cost of its two cuts, which is the potential's less what the bare slabs gain in DFT. Band edges are those of the unstrained bulk crystals in HSE06, plus any spin–orbit shift from r²SCAN in VASP, lined up by the atoms' potentials in each slab's middle, and followed to the interface along any field there.", "check_against_measurements": {"summary": "The valence offsets were compared with published measurements on 103 pairs, whatever face was measured, and the conduction offsets on 40, many of them derived from measured gaps. They were 0.91 and 0.93 eV off (root mean square). Half of the valence offsets were within 0.38 eV, but 19 missed by over 1 eV, and the worst by 3.9 eV. Sorted afterwards, those with a face that is said to be made neutral by a partly filled plane, or with a warning of a field, did no better than predicting no change, and those with a gap of over 6 eV were about 1.2 eV off. The work and the dipole are unchecked. About a fifth of the library was added after this comparison: most of its magnets, ordered alloys and semimetals, every crystal of over 24 atoms, and those with Pr, Nd or a noble gas.", "properties": {"valence offset": {"bar": "missed, with a mean error in a change of 0.92 eV, against a bar of 0.35 and 1.76 for predicting no change", "least_change_taken_as_resolved": "0.95 eV"}, "conduction offset": {"bar": "missed, with a mean error in a change of 0.70 eV, against a bar of 0.35 and 1.42 for predicting no change", "least_change_taken_as_resolved": "0.95 eV"}}}, "known_limit": "Our DFT code often warns that a k-mesh, which is shifted off Γ, lacks the crystal's symmetry. For 107 bulk crystals with that warning, the HSE06 gaps were within 0.1 eV of VASP's. Its effect on the slabs is untested.", "warnings": ["Nothing tests how far the two crystals would react in time, or whether this interface could be grown. Other faces, endings or oxygen contents can give very different values."], "substrate": {"formula": "AlSb", "space_group": "F-43m", "lattice_lengths_A": [6.165, 6.165, 6.165], "face": "(110)", "cells_in_the_ending": 1, "outer_planes_before_relaxing": "AlSb, AlSb at 2.2 Å", "on_the_relaxed_bare_face": "each element's outermost atom lies at a depth of 0.0 Å for Sb and 0.8 Å for Al", "hse06_gap_eV": 1.55, "r2scan_rvv10_gap_without_spin_orbit_coupling_eV": 1.45, "spin_orbit_coupling_included": true, "bare_ionisation_energy_eV": 5.07, "bare_electron_affinity_eV": 3.52}, "film": {"formula": "ZnTe", "space_group": "F-43m", "lattice_lengths_A": [6.085, 6.085, 6.085], "face": "(110)", "cells_in_the_ending": 1, "outer_planes_before_relaxing": "ZnTe, ZnTe at 2.2 Å", "on_the_relaxed_bare_face": "each element's outermost atom lies at a depth of 0.0 Å for Te and 0.7 Å for Zn", "note": "The lattice lengths are the unstrained crystal's, and the bare levels the strained film's.", "hse06_gap_eV": 2.03, "r2scan_rvv10_gap_without_spin_orbit_coupling_eV": 1.83, "spin_orbit_coupling_included": true, "bare_ionisation_energy_eV": 5.38, "bare_electron_affinity_eV": 3.34}, "fit": "1 cell of ZnTe(110) on 1 of AlSb(110), with [1-10] along [1-10], in 26.9 Å² and 40 atoms; the film is strained by +1.3% and +1.3% in the plane and −0.7% along its normal", "values": {"valence_offset_eV": -0.38, "conduction_offset_eV": 0.1, "work_of_separation_J_per_m2": 1.18, "shortest_distance_across_A": 2.6, "interface_dipole_eV": -0.07, "alignment": "between types I and II, as the two conduction edges are nearly level"}, "standard_errors": {}, "definitions": {"valence_offset_eV": "The film's valence edge less the substrate's.", "conduction_offset_eV": "The film's conduction edge less the substrate's.", "work_of_separation_J_per_m2": "The energy to part the interface into two relaxed slabs, with the film still strained.", "shortest_distance_across_A": "The shortest distance between an atom of the substrate and one of the film.", "interface_dipole_eV": "How far joining raises the film's levels against the substrate's, from where a common vacuum level puts them."}, "search": ["the learned potential PET-MAD, with D3's dispersion, relaxed 32 placings, and has a work of separation of 1.22 J/m² for this one", "AlSb ends, before relaxing and in one cell of its face, in AlSb, AlSb at 2.2 Å", "ZnTe ends, before relaxing and in one cell of its face, in ZnTe, ZnTe at 2.2 Å"], "other_endings": [], "bonding": "shortest distance across 2.60 Å (Zn–Sb, the film's atom first); contacts within 1.17 times their covalent radii and 0.7 Å of both atoms' shortest: Zn–Sb 3.7 per nm² at 2.60 Å, Te–Al 3.7 per nm² at 2.68 Å", "structure": {"cell_A": [[4.359, 0.0, 0.0], [0.0, 6.165, 0.0], [0.0, 0.0, 56.0]], "symbols": "Al Sb Al Sb Al Sb Al Sb Al Sb Al Sb Al Sb Al Sb Al Sb Al Sb Al Sb Zn Te Zn Te Zn Te Zn Te Zn Te Zn Te Zn Te Zn Te Zn Te", "substrate_atoms": 22, "positions_from_the_learned_potential_A": [[4.35, 0.49, 8.11], [2.18, 1.73, 7.3], [2.18, 3.06, 9.63], [0.0, 4.61, 9.77], [4.36, 0.02, 11.93], [2.18, 1.57, 11.88], [2.18, 3.08, 14.09], [0.0, 4.62, 14.09], [0.0, 0.0, 16.27], [2.18, 1.54, 16.27], [2.18, 3.08, 18.45], [0.0, 4.62, 18.45], [0.0, 0.0, 20.63], [2.18, 1.54, 20.63], [2.18, 3.08, 22.81], [0.0, 4.62, 22.81], [4.36, 6.16, 24.99], [2.18, 1.54, 24.97], [2.18, 3.07, 27.15], [0.0, 4.61, 27.16], [4.36, 0.05, 29.29], [2.18, 1.57, 29.34], [2.18, 3.66, 47.98], [0.0, 4.87, 48.7], [0.01, 0.1, 46.47], [2.19, 1.63, 46.38], [2.19, 3.21, 44.25], [0.01, 4.73, 44.28], [0.01, 0.11, 42.14], [2.19, 1.64, 42.14], [2.19, 3.2, 40.0], [0.01, 4.72, 40.0], [0.01, 0.11, 37.87], [2.19, 1.64, 37.87], [2.19, 3.2, 35.75], [0.01, 4.72, 35.73], [0.01, 0.13, 33.62], [2.19, 1.64, 33.62], [2.18, 3.13, 31.42], [0.0, 4.7, 31.5]], "relaxed_positions_A": [[4.35, 0.49, 8.11], [2.18, 1.73, 7.3], [2.18, 3.06, 9.63], [0.0, 4.61, 9.77], [4.36, 0.02, 11.93], [2.18, 1.57, 11.88], [2.18, 3.08, 14.09], [0.0, 4.62, 14.09], [0.0, 0.0, 16.27], [2.18, 1.54, 16.27], [2.18, 3.08, 18.45], [0.0, 4.62, 18.45], [0.0, 0.0, 20.63], [2.18, 1.54, 20.63], [2.18, 3.08, 22.81], [0.0, 4.62, 22.81], [4.36, 6.16, 24.99], [2.18, 1.54, 24.98], [2.18, 3.07, 27.16], [-0.0, 4.61, 27.16], [4.36, 0.04, 29.29], [2.18, 1.56, 29.35], [2.18, 3.67, 47.99], [0.0, 4.87, 48.7], [0.01, 0.11, 46.48], [2.18, 1.63, 46.39], [2.19, 3.21, 44.26], [0.01, 4.74, 44.29], [0.01, 0.12, 42.15], [2.19, 1.64, 42.15], [2.19, 3.2, 40.01], [0.01, 4.72, 40.01], [0.01, 0.12, 37.88], [2.19, 1.64, 37.88], [2.19, 3.21, 35.75], [0.01, 4.72, 35.74], [0.0, 0.14, 33.62], [2.18, 1.65, 33.62], [2.18, 3.13, 31.42], [0.0, 4.7, 31.5]], "largest_force_eV_per_A": 0.008}, "run_times": ["structure search with the learned potential PET-MAD and D3 (40 atoms): 73 s on 16 vCPUs (Intel Xeon).", "r²SCAN+rVV10 potentials and edges of a bulk crystal in our DFT code, 2 runs (2 atoms): 4 to 8 s each on 16 vCPUs (AMD EPYC).", "HSE06 band edges of a bulk crystal in our DFT code, 2 runs (2 atoms): 15 to 26 s each on 16 vCPUs (AMD EPYC, Intel Xeon).", "r²SCAN+rVV10 relaxation of a slab in our DFT code, 3 runs (18 to 40 atoms): 15 to 70 s each on 16 vCPUs (AMD EPYC).", "r²SCAN+rVV10 single point of a slab in our DFT code, 3 runs (18 to 40 atoms): 14 to 36 s each on 16 vCPUs (AMD EPYC, Intel Xeon)."]}